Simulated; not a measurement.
{"series": "Co at the grain boundaries of Ni (fcc)", "what_changes": "the boundary", "about": "These values are gathered from the members' own records, and the series may have further members that aren't given here. A pair of members is compared in the methods that have both. The methods disagree on it if two put it in opposite orders, each by more than any stated margin, and it's otherwise too close to tell if one is within that margin. Signs are counted likewise. A percentage is null where the mean size is within the margin. Agreement between methods doesn't show that they're right.", "quantities": [{"quantity": "segregation energy, in eV: the guest's lowest form at the boundary less its lowest in the bulk, so negative where it's bound", "methods_and_checks": ["In our tests on 14 cases in metals, twice the area moved the lowest segregation energy by 0.04 eV on average (6% of the mean size, and at most 0.20 eV), and the change in the work of separation by 0.05 eV on average (5% of the mean size, and at most 0.39 eV). Harder searches on other potentials found a form over 0.05 eV lower, in the bulk or at the boundary, in none of 40 random cases, and on the faces in 1 of 40. This sort missed its lab check, of segregation energies in metals. Differences between guests' enthalpies in one metal were off by 0.43 eV, or 139% of their measured size. The median of three of our higher-energy boundaries stood for a polycrystal. Ours is the lowest site's energy at 0 K, while a measurement is made hot, and averages over many sites."], "members": [{"member": "Σ9 (221)[1-10] symmetric tilt boundary"}, {"member": "Σ5 (310)[001] symmetric tilt boundary"}, {"member": "Σ5 (210)[001] symmetric tilt boundary"}]}, {"quantity": "change in the ideal work of separation, in eV for each guest, when the boundary is parted into two free faces, with the guest in its lowest form on or just under either face", "methods_and_checks": ["In our tests on 14 cases in metals, twice the area moved the lowest segregation energy by 0.04 eV on average (6% of the mean size, and at most 0.20 eV), and the change in the work of separation by 0.05 eV on average (5% of the mean size, and at most 0.39 eV). Harder searches on other potentials found a form over 0.05 eV lower, in the bulk or at the boundary, in none of 40 random cases, and on the faces in 1 of 40. This sort passed its lab check, of the sign of a guest's effect on cohesion in metals. Most of those measurements are loose, and the size of the change is unchecked."], "members": [{"member": "Σ9 (221)[1-10] symmetric tilt boundary"}, {"member": "Σ5 (310)[001] symmetric tilt boundary"}, {"member": "Σ5 (210)[001] symmetric tilt boundary"}]}]}